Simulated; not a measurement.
{"formula": "TaAl10", "space_group": "Fd-3m", "property": "plasma frequency and Fermi velocity", "method": {"name": "r²SCAN", "program": "The DFT code and BoltzTraP2 26.3.1", "known_error": "In our tests on 28 metals, its plasma frequencies missed the measured ones by 13% in the median and were mostly too high, most of all in the magnets Fe and FeSn, at 1.7 and 2.6 times the measured."}, "notes": ["BoltzTraP2 interpolated the bands from 1330 irreducible k-points. The sums over the Fermi surface are at 300 K, without spin–orbit coupling. The plasma frequency is Drude's, unscreened. All electrons are taken to have one mean free path λ, which isn't calculated. Correlations that make electrons heavier are left out."], "structure": {"origin_choice": 2, "cell": {"a": 14.596}, "sites": [["Ta", "16c", 0, 0, 0], ["Al", "16d", 0.5, 0.5, 0.5], ["Al", "48f", 0.2672, 0.125, 0.125], ["Al", "96g", 0.0605, 0.0605, 0.821]], "relaxed_in": "r²SCAN", "starting_structure": "a guess, made by putting other elements into another crystal's structure, and relaxing or resizing it with learned potentials"}, "values": {"plasma_frequency_eV": 2.6, "rms_fermi_velocity_1e5_m_per_s": 3.47, "resistivity_times_mean_free_path_1e-16_ohm_m2": 29.1}, "ground_state": {"method": "r²SCAN", "program": "dft", "energy_above_hull_meV_per_atom": 63, "magnetic_order": "none"}, "notes_on_the_results": {"notes": ["On their own k-mesh, these sums have 0.38 states per eV and atom at the Fermi level."]}, "run_times": {"this_property": ["r²SCAN single point with band energies, 14 runs (44 atoms, 4×4×4 k-mesh): from 5 s (bands at 10 k-points) to 2.7 min (bands at 320 k-points) on 16 vCPUs, summing to 19 min.", "BoltzTraP2, band interpolation and Boltzmann transport, 7 runs (44 atoms, 9 bands): from 2 s (20 irreducible k-points) to 27 s (1,330 irreducible k-points) on 4 vCPUs (AMD EPYC), summing to 51 s.", "Together these used 5.2 vCPU-hours."]}}